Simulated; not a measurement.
{"reaction": "Ni(PF3)3 + CH3OH → NiH(CH3O)(PF3)3", "what": "Oxidative addition in the gas: the metal inserts into the O–H bond of CH3OH.", "about": "One reaction of two uncharged molecules in the gas. The first is a precursor for atomic layer or chemical vapour deposition, a fragment of one or the product of its earlier exchanges, and the other a co-reactant, etchant, by-product or radical that it may meet. Such reactions run where doses overlap, and are only analogues of those on a surface. The reaction was listed by rule, so the same pair may react faster in another way, and its molecules may never have been made. Each is taken as a monomer, though some, such as BH3 and many of Al's, dimerise. Formulas show which atoms are joined, and no multiple bonds.", "method": {"program": "PySCF 2.15.1, in Gaussian basis sets with density fitting. Elements beyond Kr have scalar-relativistic core potentials, and lighter ones no relativity.", "search": "The learned potential OrbMol-v2 searched each molecule's shapes, conformers and spins. It sought the path from random guesses with the bonds half made, and by drawing the free molecules together, and followed each saddle down on both sides. Isomers of one complex are taken to interconvert freely.", "structures": "The lowest few forms of each molecule and the lowest path's saddles were relaxed in ωB97X-D3(BJ), in def2-TZVP with def2-SVP on C and H. So were that path's intermediates, and the reactants' complex and the deepest one where the potential binds them by over 34 kJ/mol, in one whole spin. That functional also gave the harmonic vibrations (by finite differences), the dipoles, the Mayer bond orders and the Hirshfeld charges, whose free atoms are spherical, spin-restricted Hartree–Fock ones."}, "no_result": "No minimum was found in which NiH(CH3O)(PF3)3 stays as it's written. In ωB97X-D3(BJ) the lowest of its 4 starts relaxed to a form in which a new O–P bond has formed. So no path was sought.", "run_times": ["search over shapes, conformers and spins, with the learned potential OrbMol-v2, 3 runs (6 to 19 atoms): 12 to 132 s each on 4 vCPUs (AMD EPYC).", "ωB97X-D3(BJ) relaxations and vibrations, and single points in four functionals, in PySCF, 2 runs (13 to 19 atoms): 1,761 to 4,591 s each on 32 vCPUs (AMD EPYC, Intel Xeon).", "ωB97X-D3(BJ) relaxations and vibrations, and single points in four functionals, in PySCF (6 atoms): 31 s on 4 vCPUs (AMD EPYC)."]}